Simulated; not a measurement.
{"formula": "Sr3AuGe3", "space_group": "C2/m", "property": "Bader charges", "method": {"name": "r²SCAN, with Bader's analysis of the density", "program": "our DFT code", "known_error": "In our tests on over 100 crystals, our DFT code's and VASP's mean charges of an element differed by 0.01 e in the median, and by about 0.3 e at most, in perchlorates, where our DFT code's match a calculation with all the electrons."}, "notes": ["Sites are numbered by element in the order of the structure's list, and are given only where an element's atoms differ by 0.05 e or more.", "A Bader charge is not an oxidation state: in a salt it's usually smaller, and in an alloy it also counts how the atoms share the space.", "Our own script averages the atoms' charges, and gives any maximum of the density on a bond between two like atoms of a non-metal or metalloid to those atoms.", "Electrons between the atoms, as in an electride, count as an atom's unless the density has a maximum there.", "The values leave out spin–orbit coupling."], "values": {"mean_charges_e": {"Sr": 1.36, "Au": -1.05, "Ge": -1.01}, "charges_of_unlike_sites_e": {"Sr1": 1.35, "Sr2": 1.32, "Sr3": 1.43, "Ge1": -0.56, "Ge2": -1.21, "Ge3": -1.27}, "mean_basin_volumes_Å3": {"Sr": 20.6, "Au": 30.9, "Ge": 32.5}}, "structure": {"cell": {"a": 11.49, "b": 4.633, "c": 15.226, "beta": 110.03}, "sites": [["Sr", "4i", 0.0413, 0, 0.2778], ["Sr", "4i", 0.1727, 0, 0.577], ["Sr", "4i", 0.3092, 0, 0.8929], ["Au", "4i", 0.4143, 0, 0.1287], ["Ge", "4i", 0.0571, 0, 0.9454], ["Ge", "4i", 0.335, 0, 0.2769], ["Ge", "4i", 0.4662, 0, 0.5734]], "relaxed_in": "r²SCAN", "starting_structure": "a guess, made by putting other elements into another crystal's structure, and relaxing or resizing it with learned potentials"}, "ground_state": {"method": "r²SCAN", "program": "our DFT code", "energy_above_hull_meV_per_atom": 0, "magnetic_order": "none"}, "run_times": {"this_property": ["Our DFT code, r²SCAN single point with Bader charges (14 atoms, 288 k-points): 19 s on 16 vCPUs (AMD EPYC)."]}}